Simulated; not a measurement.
{"reaction": "HfCpCl3 + Si(O)(OSiH3)2 → Hf(OSiCl(OSiH3)2)CpCl2", "site": "Si(O)(OSiH3)2 stands for a silanone, which is an Si=O. The surface is silica.", "what": "Addition across Si=O. It breaks Hf–Cl, and makes Hf–O and Si–Cl.", "abbreviations": {"Cp": "cyclopentadienyl, C5H5"}, "about": "In area-selective deposition, unwanted growth often starts at a few sites or flaws of the surface that should stay bare. This is one first reaction at such a site, of a precursor, a fragment of one, an inhibitor, a co-reactant or a by-product. The second reactant is a small molecule that stands for one site of a surface, and its other groups only cap the bonds that would go on into the solid. It's free in the gas, so it lacks the solid's stiffness, crowding and neighbouring sites, and a cap that bends round and binds can set a value or a trend. Each molecule is taken as a monomer, though some dimerise, as many of Al's do. The entropies and rates are those of two free molecules, so they don't give a chance of sticking to a surface. The reaction was listed by rule, so the same pair may react faster in another way, and its molecules may never have been made. A complex may be held by a cap, and needn't be the lowest. Formulas show which atoms were joined at the start, and no multiple bonds.", "method": {"program": "PySCF 2.15.1, in Gaussian basis sets with density fitting. Elements beyond Kr have scalar-relativistic core potentials, and lighter ones no relativity.", "search": "The learned potential OrbMol-v2 searched each molecule's shapes, conformers and spins. It sought the path from random guesses with the bonds half made, and by drawing the free molecules together, and followed each saddle down on both sides. Isomers of one complex are taken to interconvert freely.", "structures": "The lowest few forms of each molecule and the lowest path's saddles were relaxed in ωB97X-D3(BJ), in def2-TZVP with def2-SVP on C and H. So were that path's intermediates, and the reactants' complex and the deepest one where the potential binds them by over 34 kJ/mol, in one whole spin. That functional also gave the harmonic vibrations (by finite differences), the dipoles, the Mayer bond orders and the Hirshfeld charges, whose free atoms are spherical, spin-restricted Hartree–Fock ones.", "energies": "Single points on those structures in def2-TZVPD, with no counterpoise correction. ωB97M-V is the main method, and each molecule has the spin that is lowest in it. Open shells are unrestricted, and so is a singlet saddle, pair's complex or molecule with a partly filled d shell, where ωB97X-D3(BJ) finds that lower. Those states were tested for stability only in that functional, from which the others start. The d⁰ molecules of Cr, Ru and Os were tested too, unless a doubt says otherwise, but are taken as open shells only where all four functionals prefer that by 8 kJ/mol or more, since exact exchange favours it. Other singlet molecules are restricted and untested. r²SCAN has no exact exchange, and usually puts barriers too low. Spin–orbit coupling is left out, but for the levels of free O, OH and halogen atoms, which are from separate first-order PBE0 runs in our DFT code.", "thermal_terms": "Ideal gases at 1 bar, of rigid rotors with unscaled harmonic vibrations, each in one conformer. The entropy of modes under about 100 cm⁻¹ is damped by Grimme's formula. All the methods share these terms.", "rates": "Transition-state theory from the free reactants over each saddle, with Eckart's tunnelling. That is in series with their meeting, as hard spheres 5 Å across, and with the products' parting, by detailed balance with such a meeting (or for a single product, with its falling apart at kT/h). They're forward rates, in the limit of high pressure, with any complex in a steady state. An error of 10 kJ/mol changes one eightfold at 300 °C. The shared entropies' error can be tenfold too, and isn't in the spread."}, "known_errors": ["Against measurements on small molecules, ωB97M-V missed three of our five marks. Its reaction enthalpies are off by 7 kJ/mol on average (8%) in 27 cases with no transition metal, which passed, and by 20 (24%) in 14 with one, which missed. Its 16 rates of abstraction are off threefold on average, which passed. Its 12 other rates are off twentyfold, and their changes between like cases by 106%, which missed. The worst are its only two of transition metals: Ti(NMe2)4 with NH3 is ten million times too slow, for no known reason, and Fe(CO)4 with H2, which changes spin, 20,000 times too fast. Its 20 activation energies are off by 7 kJ/mol (42%), which missed. In that order CCSD(T), which lacks that Ti case, is off by 6%, 16%, elevenfold, eightfold and 21%. Four more cases have no calculated rate. Nearly all the rates are of silanes and germanes, and none is of Mo, W, Ru, Rh or Ir, nor of an exchange between centres, a silylation, an addition to an oxo or a transfer of O.", "In 47 random cases with a rate, most of them small, a separate search from other random starts gave one over ten times higher in 1 (2%), by 300,000 times, and over ten times lower in 2.", "DFT refines only the potential's lowest saddle for a stage, unless that fails. ", "No site's model was checked against a measurement on a surface. So a small difference between two sites may be chance."], "molecules": {"HfCpCl3": {"spin": "singlet", "reacting_bonds": ["Hf–Cl 2.35 Å, order 1.10"], "charges_e": ["Hf +0.56"], "dipole_D": 4.32, "symmetry_number": 1}, "Si(O)(OSiH3)2": {"spin": "singlet", "dipole_D": 2.97, "symmetry_number": 2}, "Hf(OSiCl(OSiH3)2)CpCl2": {"spin": "singlet", "reacting_bonds": ["Hf–O 1.95 Å, order 0.97", "Si–Cl 2.06 Å, order 1.09"], "charges_e": ["Hf +0.65", "Si +0.56"], "dipole_D": 3.09, "symmetry_number": 1}}, "the_parted_bond_in_the_product": "Hf–Cl 4.36 Å, order 0.00", "reaction_enthalpy_at_298_K_kJ_mol": {"ωB97M-V": -295.5, "PW6B95-D3(BJ)": -292.4, "PBE0-D3(BJ)": -294.9, "r²SCAN-D4": -288.8, "range": "6.7 kJ/mol, 2% of their mean size", "signs": "agree"}, "of_which_zero_point_kJ_mol": 5.7, "reaction_entropy_at_298_K_J_mol_K": -197.1, "ωB97M-V_reaction_free_energy_at_1_bar_kJ_mol": {"100 °C": -221.0, "200 °C": -200.1, "300 °C": -179.3, "400 °C": -158.4}, "paths": [{"whole_spin": "singlet", "tries": 88, "path": "The lowest found. A lower one may exist.", "stages": [{"no_barrier": "On the potential the free reactants can fall together into the product with no barrier. ωB97X-D3(BJ) single points at 24 places on that approach, from +3 to -304 kJ/mol over those molecules in their lowest spins, show none over 4 kJ/mol, though one between two of them wouldn't show, and that functional and basis tend to bind more than ωB97M-V does."}], "lowest_complexes_found": [{"what": "the reactants' complex", "enthalpy_over_the_free_reactants_at_298_K_kJ_mol": {"ωB97M-V": -98.3, "PW6B95-D3(BJ)": -101.1, "PBE0-D3(BJ)": -97.0, "r²SCAN-D4": -89.9, "range": "11.2 kJ/mol, 12% of their mean size", "signs": "agree"}, "entropy_at_298_K_J_mol_K": -216.6, "parting": ["Hf–Cl 2.62 Å, order 0.50"], "forming": ["Hf–O 4.50 Å, order 0.00", "Si–Cl 2.17 Å, order 0.78"], "other_bonds_between_the_two": ["Hf–O 2.19 Å, order 0.42"], "charge_on_the_first_reactants_atoms_e": 0.27}]}], "rates": {"no_saddle": "The methods enter only by the reaction's free energy, so their agreement says nothing of the rate's error.", "°C": [100, 200, 300, 400], "log10_rate_constant_cm3_per_molecule_and_s": {"hard spheres": [-9.7, -9.6, -9.6, -9.5]}, "ωB97M-V_log10_chance_per_collision": [0.0, 0.0, 0.0, 0.0], "ωB97M-V_limited_at_300_°C_by": "the reactants' meeting, so this is only a ceiling, and the need to line up can make the real rate far lower"}, "run_times": ["search over shapes, conformers and spins, with the learned potential OrbMol-v2, 2 runs (12 to 14 atoms): 47 to 55 s each on 4 vCPUs (AMD EPYC).", "ωB97X-D3(BJ) relaxations and vibrations, and single points in four functionals, in PySCF, 2 runs (12 to 14 atoms): 532 to 1,043 s each on 8 vCPUs (AMD EPYC).", "search over shapes, conformers and spins, with the learned potential OrbMol-v2 (26 atoms): 216 s on 16 vCPUs (AMD EPYC).", "ωB97X-D3(BJ) relaxations and vibrations, and single points in four functionals, in PySCF (26 atoms): 5,529 s on 32 vCPUs (AMD EPYC).", "search for a reaction's path, with the learned potential OrbMol-v2 (26 atoms): 875 s on 16 vCPUs (AMD EPYC).", "ωB97X-D3(BJ) single points along a path, in PySCF (26 atoms): 1,493 s on 32 vCPUs (AMD EPYC).", "ωB97X-D3(BJ) relaxation of a complex, its vibrations, and single points in four functionals, in PySCF (26 atoms): 5,143 s on 32 vCPUs (AMD EPYC)."]}